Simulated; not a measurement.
{"formula": "Ca6IrZn2", "space_group": "P2_1/c", "property": "plasma frequency and Fermi velocity", "method": {"name": "r²SCAN", "program": "The DFT code and BoltzTraP2 26.3.1", "known_error": "In our tests on 28 metals, its plasma frequencies missed the measured ones by 13% in the median and were mostly too high, most of all in the magnets Fe and FeSn, at 1.7 and 2.6 times the measured."}, "notes": ["BoltzTraP2 interpolated the bands from 762 irreducible k-points. The sums over the Fermi surface are at 300 K, without spin–orbit coupling. The plasma frequency is Drude's, unscreened. All electrons are taken to have one mean free path λ, which isn't calculated. Correlations that make electrons heavier are left out."], "structure": {"cell": {"a": 6.732, "b": 8.096, "c": 12.466, "beta": 123.73}, "sites": [["Ca", "4e", 0.1222, 0.0316, 0.2484], ["Ca", "4e", 0.2066, 0.6896, 0.0588], ["Ca", "4e", 0.4028, 0.167, 0.0601], ["Ir", "2a", 0, 0, 0], ["Zn", "4e", 0.3075, 0.116, 0.7416]], "relaxed_in": "r²SCAN", "starting_structure": "a guess, made by putting other elements into a known structure and scaling its cell"}, "values": {"plasma_frequency_eV": 2.2, "rms_fermi_velocity_1e5_m_per_s": 3.03, "resistivity_times_mean_free_path_1e-16_ohm_m2": 33.3, "lowest_plasma_frequency_eV": 1.92, "highest_plasma_frequency_eV": 2.37, "resistivity_times_mean_free_path_along_best_axis_1e-16_ohm_m2": 29.0, "resistivity_times_mean_free_path_along_worst_axis_1e-16_ohm_m2": 42.9}, "ground_state": {"method": "r²SCAN", "program": "dft", "energy_above_hull_meV_per_atom": 71, "magnetic_order": "none"}, "notes_on_the_results": {"notes": ["The plasma frequency is 2.37 eV along b, 2.28 at 26° from the normal to the bc plane and 1.92 at 7° from [10−1], with a root mean square of 2.20. On their own k-mesh, these sums have 0.63 states per eV and atom at the Fermi level.", "The resistivity times λ is 29.0 × 10⁻¹⁶ Ω m² along b, 30.9 at 19° from the normal to the bc plane and 42.9 at 19° from c, with a harmonic mean of 33.3."]}, "run_times": {"this_property": ["r²SCAN single point with band energies, 7 runs (18 atoms, 80 k-points): from 31 s (bands at 45 k-points) to 2.1 min (bands at 320 k-points) on 16 vCPUs (Intel Xeon), summing to 9.1 min.", "BoltzTraP2, band interpolation and Boltzmann transport, 4 runs (18 atoms, 9 bands): from 2 s (45 irreducible k-points) to 4 s (762 irreducible k-points) on 4 vCPUs (AMD EPYC), summing to 12 s.", "Together these used 2.4 vCPU-hours."]}}